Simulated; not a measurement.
{"formula": "Ba2AlAsSe5", "space_group": "Pnma", "property": "effective masses", "method": {"name": "r²SCAN+rVV10 without spin–orbit coupling or phonons, as the bare bands' conductivity masses, averaged over each edge's carriers at 300 K", "program": "The DFT code and BoltzTraP2 26.3.1", "known_error": "We have no test on bands as narrow as its holes', whose masses depend strongly on the functional, and whose real carriers often hop as small polarons, while in our tests the electrons' masses of 12 semiconductors were 8% off HSE06's."}, "notes": ["A carrier's mass is the harmonic mean over directions.", "The distance to the next band is the least at one k-point, among the states within 0.1 eV of the edge.", "Spin–orbit coupling splits a degenerate valence top, and can make the holes' density-of-states mass lighter.", "Coordinates of k are in the reciprocal axes of the conventional cell.", "The remaining notes are on the crystal's structure and ground state.", "The gap in r²SCAN+rVV10 is typically 20 to 30% too narrow, by our tests."], "caution": "Some of these results are doubtful; see the notes after them.", "values": {"electron_mass_mₑ": 0.97, "electron_masses_by_direction_mₑ": {"along b": 0.58, "along c": 1.3, "along a": 1.8}, "electron_density_of_states_mass_mₑ": 1.6, "effective_density_of_conduction_states_at_300_K_per_cm3": 4.9e+19, "conduction_bottom_at": "near k = (0, 0, 0.22)", "distance_to_the_next_conduction_band_eV": 0.01, "hole_mass_mₑ": 7.1, "hole_masses_by_direction_mₑ": {"along b": 5.0, "along a": 6.2, "along c": 15}, "hole_density_of_states_mass_mₑ": 9.0, "effective_density_of_valence_states_at_300_K_per_cm3": 6.8e+20, "valence_top_at": "zone-boundary point k = (0, 0.5, 0.5)", "distance_to_the_next_valence_band_eV": 0.0}, "structure": {"cell": {"a": 12.698, "b": 8.993, "c": 9.229}, "sites": [["Ba", "8d", 0.174, 0.0064, 0.1322], ["Al", "4c", 0.4029, 0.25, 0.3334], ["As", "4c", 0.4614, 0.25, -0.0039], ["Se", "4c", 0.0097, 0.25, 0.9606], ["Se", "4c", 0.2237, 0.25, 0.3977], ["Se", "4c", 0.2871, 0.25, 0.8966], ["Se", "8d", 0.0578, 0.5458, 0.6731]], "relaxed_in": "r²SCAN+rVV10", "starting_structure": "a guess, made by putting other elements into another crystal's structure, and relaxing or resizing it with learned potentials"}, "ground_state": {"method": "r²SCAN+rVV10", "program": "dft", "energy_above_hull_meV_per_atom": 0, "magnetic_order": "none"}, "notes_on_the_results": {"notes": ["Two bands meet at the valence top, to within 5 meV.", "With spin–orbit coupling the valence top is at Γ, so the holes' masses may differ from these."]}, "run_times": {"this_property": ["r²SCAN+rVV10 single point with band energies, 7 runs (36 atoms, 8 k-points): from 17 s (bands at 2 k-points) to 5.1 min (bands at 320 k-points) on 16 vCPUs (Intel Xeon), summing to 17 min.", "BoltzTraP2, band interpolation and Boltzmann transport (36 atoms, 14 bands, 446 irreducible k-points): 11 s on 4 vCPUs (Intel Xeon).", "Together these used 4.5 vCPU-hours."]}}